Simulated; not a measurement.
{"formula": "Ba5Al4Bi5", "space_group": "P4nc", "property": "Bader charges", "method": {"name": "r²SCAN+rVV10, with Bader's analysis of the density", "program": "our DFT code", "known_error": "In our tests on over 100 crystals, our DFT code's and VASP's mean charges of an element differed by 0.01 e in the median, and by about 0.3 e at most, in perchlorates, where our DFT code's match a calculation with all the electrons."}, "notes": ["Sites are numbered by element in the order of the structure's list, and are given only where an element's atoms differ by 0.05 e or more.", "A Bader charge is not an oxidation state: in a salt it's usually smaller, and in an alloy it also counts how the atoms share the space.", "Our own script averages the atoms' charges, and gives any maximum of the density on a bond between two like atoms of a non-metal or metalloid to those atoms.", "Electrons between the atoms, as in an electride, count as an atom's unless the density has a maximum there.", "The values leave out spin–orbit coupling."], "structure": {"cell": {"a": 10.321, "c": 9.071}, "sites": [["Ba", "2a", 0, 0, 0], ["Ba", "8c", 0.1162, 0.3223, 0.3327], ["Al", "8c", 0.0704, 0.8335, 0.6543], ["Bi", "2a", 0, 0, 0.399], ["Bi", "8c", 0.1195, 0.6841, 0.0418]], "relaxed_in": "r²SCAN+rVV10", "starting_structure": "a guess, made by putting other elements into another crystal's structure, and relaxing or resizing it with learned potentials"}, "values": {"mean_charges_e": {"Ba": 1.26, "Al": 0.31, "Bi": -1.5}, "charges_of_unlike_sites_e": {"Bi1": -1.36, "Bi2": -1.54}, "mean_basin_volumes_Å3": {"Ba": 29.9, "Al": 21.6, "Bi": 49.4}}, "ground_state": {"method": "r²SCAN+rVV10", "program": "our DFT code", "energy_above_hull_meV_per_atom": 56, "magnetic_order": "none"}, "notes_on_the_results": {"notes": ["The remaining notes are on the crystal's structure and ground state.", "The ground state's Fermi level lies about 0.1 eV below a gap of about 0.3 eV, with 2 holes between them for every 28 atoms.", "Spin–orbit coupling takes the ground state's density of states at the Fermi level from 0.55 to 0.43 per eV per atom."]}, "run_times": {"this_property": ["Our DFT code, r²SCAN+rVV10 single point with Bader charges (28 atoms, 96 k-points): 61 s on 16 vCPUs (Intel Xeon)."]}}